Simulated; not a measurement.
{"formula": "La3Mg2Au3Tl", "space_group": "Amm2", "property": "pair of antisites", "of": {"defect": "Mg and Tl on each other's sites", "charge": 0}, "method": {"name": "r²SCAN supercell, relaxed in a fixed cell", "program": "dft", "known_error": "It wasn't checked against measurement; in our tests larger cells changed it by up to 0.52 eV, and may change it by more where the two atoms aren't neighbours or leave their sites."}, "notes": ["Two nearby atoms of unlike elements, from among Au, La, Mg and Tl, were exchanged in a supercell of 54 atoms that repeats every 11.5 Å, and all atoms were relaxed in the fixed cell.", "An element's sites are numbered in the order in which the structure lists them.", "The values leave out spin–orbit coupling."], "structure": {"cell": {"a": 4.218, "b": 13.574, "c": 8.03}, "sites": [["La", "2a", 0, 0, 0], ["La", "4d", 0, 0.2027, 0.3698], ["Mg", "4e", 0.5, 0.1198, 0.6993], ["Au", "2a", 0, 0, 0.6084], ["Au", "4e", 0.5, 0.1736, 0.0661], ["Tl", "2b", 0.5, 0, 0.3356]], "relaxed_in": "r²SCAN", "starting_structure": "a guess, made by putting other elements into another crystal's structure, and relaxing or resizing it with learned potentials"}, "values": {"energy_to_exchange_two_nearby_atoms_eV": 0.25}, "ground_state": {"method": "r²SCAN", "program": "dft", "energy_above_hull_meV_per_atom": 0, "magnetic_order": "none"}, "notes_on_the_results": {"notes": ["The cheapest pair that stays exchanged is Mg–Tl (3.34 Å), whose exchange takes 0.25 eV.", "The mean distance to the atoms that were nearest to each site goes from 2.89 to 3.02 Å with Tl on Mg's site (4 Au, which end at 2.93 to 3.13 Å) and from 3.19 to 3.10 Å with Mg on Tl's site (1 Tl, 1 Mg and 4 Au, which end at 2.86 to 3.33 Å).", "A learned potential (PET-OMat) gave DFT its first guesses, and found no other low minimum by pushing the atoms around this pair, leaving aside any in which it goes back. Also relaxed: Au2–Tl (3.20 Å), 0.31 eV higher; Au1–Tl (3.04 Å), 0.34 eV higher; Au1–Mg (2.76 Å), 0.80 eV higher; Au2–La2 (5.99 Å), 3.34 eV higher; Au1–La2 (4.55 Å), 3.95 eV higher; Au1–La1 (5.26 Å), 4.00 eV higher; Au1–La1 (4.89 Å), 4.17 eV higher; Au2–La1 (6.02 Å) from its first guess, 4.17 eV higher; Au2–La1 (6.69 Å), 4.30 eV higher; Au2–La1 (6.02 Å) from a pushed guess, 4.31 eV higher; another Au2–La1 (6.69 Å), 4.36 eV higher; Au2–La2 (6.79 Å), 4.60 eV higher; and 2 more. Part of that comparison is only on the relaxation's coarser k-points. Au1–La2 (3.35 Å), Au1–La1 (3.15 Å), Au2–La1 (3.21 Å), Au2–La2 (3.25 Å) and Au2–La2 (3.12 Å) don't count, since on relaxing one of the two atoms goes back to its own site. Further pairs were relaxed only with that potential, which puts La2–Mg (3.48 Å), La1–Mg (3.59 Å), La2–Mg (3.57 Å) and 4 more higher, though it can misrank them."]}, "run_times": {"this_property": ["The learned potential PET-OMat, relaxations of a supercell with an antisite pair, 2 runs (54 atoms): 49 s (16 defect positions) and 59 s (10 defect positions) on 16 vCPUs.", "r²SCAN relaxation in a fixed cell, 22 runs (54 atoms, 12 k-points): from 47 s (4 steps) to 8.2 min (17 steps) on 16 vCPUs, summing to 53 min.", "r²SCAN single point, 3 runs: from 34 s (9 atoms, 600 k-points) to 5.2 min (54 atoms, 100 k-points) on 16 vCPUs, summing to 8.4 min.", "r²SCAN single point (9 atoms, 72 k-points): 18 s on 4 vCPUs (Intel Xeon).", "Together these used 17 vCPU-hours.", "Its runs, timed or not, include those on the perfect crystal."]}}